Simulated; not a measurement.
{"series": "The (001) films of NbAs (TaAs type) whose faces are the two unlike sides of one cut, with the upper ending in Nb, with H on the upper face", "what_changes": "the thickness", "about": "These values are gathered from the members' own records, and the series may have further members that aren't given here. A pair of members is compared in the methods that have both. The methods disagree on it if two put it in opposite orders, each by more than any stated margin, and it's otherwise too close to tell if one is within that margin. Signs are counted likewise. A percentage is null where the mean size is within the margin. Agreement between methods doesn't show that they're right.", "quantities": [{"quantity": "the ballistic conductance per area along [010], in 1/(fΩ m²)", "methods_and_checks": ["Plane-wave DFT in VASP, for perfect, free-standing cuts through the crystal, relaxed in r²SCAN, and scaled to each other method's lattice. The cover has one atom in each repeat of the bare film, or 8.3 per nm². It's perfectly ordered, so it changes the bands but scatters nothing. Its atoms lie 3.5 Å apart, in rows that are 3.5 Å apart and run at 0° to [010] and 90° to [100]. PBEsol+SOC has spin–orbit coupling. Sizes are nominal. The ballistic conductance counts the open channels at 300 K, and isn't a resistivity. It hasn't been checked against measurements."], "members": [{"member": "0.59 nm, of Nb2As2H", "note": "It has moments in r²SCAN, unlike the bulk in these runs. r²SCAN tends to overestimate a metal's moments, so they may be too large or spurious. The methods differ by over half on the largest moment, which is part of their spread. In r²SCAN the conductance changes by over half within 0.1 eV of the chemical potential, so a small error in the levels would move it much.", "r²SCAN": 0.263, "PBEsol": 0.395, "RPBE": 0.35, "PBEsol+SOC": 0.413}, {"member": "1.18 nm, of Nb4As4H", "note": "It has moments in r²SCAN, unlike the bulk in these runs. r²SCAN tends to overestimate a metal's moments, so they may be too large or spurious. The methods differ by over half on the largest moment, which is part of their spread.", "r²SCAN": 0.226, "PBEsol": 0.324, "RPBE": 0.292, "PBEsol+SOC": 0.323}, {"member": "1.77 nm, of Nb6As6H", "note": "It has moments in r²SCAN, unlike the bulk in these runs. r²SCAN tends to overestimate a metal's moments, so they may be too large or spurious. The methods differ by over half on the largest moment, which is part of their spread.", "r²SCAN": 0.205, "PBEsol": 0.296, "RPBE": 0.273, "PBEsol+SOC": 0.292}, {"member": "2.95 nm, of Nb10As10H", "note": "It has moments in r²SCAN, unlike the bulk in these runs. r²SCAN tends to overestimate a metal's moments, so they may be too large or spurious. The largest moment in r²SCAN was 0.34 μB in the relaxation, and 0.01 μB in a final run from those moments, with a narrower smearing and denser k-points, so the moments are unsure. The methods differ by over half on the largest moment, which is part of their spread. In r²SCAN two starts ended in different states of the spins. ", "r²SCAN": 0.154, "PBEsol": 0.211, "RPBE": 0.196, "PBEsol+SOC": 0.205}], "agreement": {"margin": 0.001, "all methods": {"on_each_member's_sign": {"agree": 4, "disagree": 0}, "on_each_pair's_order": {"agree": 6, "disagree": 0}}, "PBEsol against r²SCAN": {"on_each_member's_sign": {"agree": 4, "disagree": 0}, "on_each_pair's_order": {"agree": 6, "disagree": 0}, "mean_difference": 0.0945, "mean_absolute_difference_as_percent_of_the_mean_size": 44.6, "mean_absolute_difference_in_changes_between_members_as_percent_of_their_mean_size": 66.7}, "RPBE against r²SCAN": {"on_each_member's_sign": {"agree": 4, "disagree": 0}, "on_each_pair's_order": {"agree": 6, "disagree": 0}, "mean_difference": 0.0658, "mean_absolute_difference_as_percent_of_the_mean_size": 31.0, "mean_absolute_difference_in_changes_between_members_as_percent_of_their_mean_size": 39.4}, "PBEsol+SOC against r²SCAN": {"on_each_member's_sign": {"agree": 4, "disagree": 0}, "on_each_pair's_order": {"agree": 6, "disagree": 0}, "mean_difference": 0.0962, "mean_absolute_difference_as_percent_of_the_mean_size": 45.4, "mean_absolute_difference_in_changes_between_members_as_percent_of_their_mean_size": 88.2}}}, {"quantity": "the ballistic conductance per area along [100], in 1/(fΩ m²)", "methods_and_checks": ["Plane-wave DFT in VASP, for perfect, free-standing cuts through the crystal, relaxed in r²SCAN, and scaled to each other method's lattice. The cover has one atom in each repeat of the bare film, or 8.3 per nm². It's perfectly ordered, so it changes the bands but scatters nothing. Its atoms lie 3.5 Å apart, in rows that are 3.5 Å apart and run at 0° to [010] and 90° to [100]. PBEsol+SOC has spin–orbit coupling. Sizes are nominal. The ballistic conductance counts the open channels at 300 K, and isn't a resistivity. It hasn't been checked against measurements."], "members": [{"member": "0.59 nm, of Nb2As2H", "note": "It has moments in r²SCAN, unlike the bulk in these runs. r²SCAN tends to overestimate a metal's moments, so they may be too large or spurious. The methods differ by over half on the largest moment, which is part of their spread. In r²SCAN the conductance changes by over half within 0.1 eV of the chemical potential, so a small error in the levels would move it much.", "r²SCAN": 0.304, "PBEsol": 0.651, "RPBE": 0.455, "PBEsol+SOC": 0.647}, {"member": "1.18 nm, of Nb4As4H", "note": "It has moments in r²SCAN, unlike the bulk in these runs. r²SCAN tends to overestimate a metal's moments, so they may be too large or spurious. The methods differ by over half on the largest moment, which is part of their spread.", "r²SCAN": 0.335, "PBEsol": 0.503, "RPBE": 0.473, "PBEsol+SOC": 0.496}, {"member": "1.77 nm, of Nb6As6H", "note": "It has moments in r²SCAN, unlike the bulk in these runs. r²SCAN tends to overestimate a metal's moments, so they may be too large or spurious. The methods differ by over half on the largest moment, which is part of their spread.", "r²SCAN": 0.255, "PBEsol": 0.362, "RPBE": 0.339, "PBEsol+SOC": 0.352}, {"member": "2.95 nm, of Nb10As10H", "note": "It has moments in r²SCAN, unlike the bulk in these runs. r²SCAN tends to overestimate a metal's moments, so they may be too large or spurious. The largest moment in r²SCAN was 0.34 μB in the relaxation, and 0.01 μB in a final run from those moments, with a narrower smearing and denser k-points, so the moments are unsure. The methods differ by over half on the largest moment, which is part of their spread. In r²SCAN two starts ended in different states of the spins. ", "r²SCAN": 0.184, "PBEsol": 0.253, "RPBE": 0.236, "PBEsol+SOC": 0.245}], "agreement": {"margin": 0.001, "all methods": {"on_each_member's_sign": {"agree": 4, "disagree": 0}, "on_each_pair's_order": {"agree": 5, "disagree": 1}}, "PBEsol against r²SCAN": {"on_each_member's_sign": {"agree": 4, "disagree": 0}, "on_each_pair's_order": {"agree": 5, "disagree": 1}, "mean_difference": 0.173, "mean_absolute_difference_as_percent_of_the_mean_size": 64.1, "mean_absolute_difference_in_changes_between_members_as_percent_of_their_mean_size": 178.3}, "RPBE against r²SCAN": {"on_each_member's_sign": {"agree": 4, "disagree": 0}, "on_each_pair's_order": {"agree": 6, "disagree": 0}, "mean_difference": 0.106, "mean_absolute_difference_as_percent_of_the_mean_size": 39.4, "mean_absolute_difference_in_changes_between_members_as_percent_of_their_mean_size": 69.9}, "PBEsol+SOC against r²SCAN": {"on_each_member's_sign": {"agree": 4, "disagree": 0}, "on_each_pair's_order": {"agree": 5, "disagree": 1}, "mean_difference": 0.165, "mean_absolute_difference_as_percent_of_the_mean_size": 61.4, "mean_absolute_difference_in_changes_between_members_as_percent_of_their_mean_size": 181.3}}}, {"quantity": "the adsorption energy over half a molecule, in eV", "methods_and_checks": ["Plane-wave DFT in VASP, for perfect, free-standing cuts through the crystal, relaxed in r²SCAN, and scaled to each other method's lattice. The cover has one atom in each repeat of the bare film, or 8.3 per nm². It's perfectly ordered, so it changes the bands but scatters nothing. Its atoms lie 3.5 Å apart, in rows that are 3.5 Å apart and run at 0° to [010] and 90° to [100]. PBEsol+SOC has spin–orbit coupling. Sizes are nominal. The ballistic conductance counts the open channels at 300 K, and isn't a resistivity. It hasn't been checked against measurements."], "members": [{"member": "0.59 nm, of Nb2As2H", "note": "It has moments in r²SCAN, unlike the bulk in these runs. r²SCAN tends to overestimate a metal's moments, so they may be too large or spurious. The methods differ by over half on the largest moment, which is part of their spread. In r²SCAN the conductance changes by over half within 0.1 eV of the chemical potential, so a small error in the levels would move it much.", "r²SCAN": -0.71, "PBEsol": -0.91, "RPBE": -0.59}, {"member": "1.18 nm, of Nb4As4H", "note": "It has moments in r²SCAN, unlike the bulk in these runs. r²SCAN tends to overestimate a metal's moments, so they may be too large or spurious. The methods differ by over half on the largest moment, which is part of their spread.", "r²SCAN": -0.7, "PBEsol": -0.9, "RPBE": -0.58}, {"member": "1.77 nm, of Nb6As6H", "note": "It has moments in r²SCAN, unlike the bulk in these runs. r²SCAN tends to overestimate a metal's moments, so they may be too large or spurious. The methods differ by over half on the largest moment, which is part of their spread.", "r²SCAN": -0.7, "PBEsol": -0.91, "RPBE": -0.58}, {"member": "2.95 nm, of Nb10As10H", "note": "It has moments in r²SCAN, unlike the bulk in these runs. r²SCAN tends to overestimate a metal's moments, so they may be too large or spurious. The largest moment in r²SCAN was 0.34 μB in the relaxation, and 0.01 μB in a final run from those moments, with a narrower smearing and denser k-points, so the moments are unsure. The methods differ by over half on the largest moment, which is part of their spread. In r²SCAN two starts ended in different states of the spins. ", "r²SCAN": -0.7, "PBEsol": -0.91, "RPBE": -0.58}], "agreement": {"margin": 0.03, "all methods": {"on_each_member's_sign": {"agree": 4, "disagree": 0}, "on_each_pair's_order": {"agree": 0, "disagree": 0, "too_close_to_tell": 6}}, "PBEsol against r²SCAN": {"on_each_member's_sign": {"agree": 4, "disagree": 0}, "on_each_pair's_order": {"agree": 0, "disagree": 0, "too_close_to_tell": 6}, "mean_difference": -0.205, "mean_absolute_difference_as_percent_of_the_mean_size": 29.2, "mean_absolute_difference_in_changes_between_members_as_percent_of_their_mean_size": null}, "RPBE against r²SCAN": {"on_each_member's_sign": {"agree": 4, "disagree": 0}, "on_each_pair's_order": {"agree": 0, "disagree": 0, "too_close_to_tell": 6}, "mean_difference": 0.12, "mean_absolute_difference_as_percent_of_the_mean_size": 17.1, "mean_absolute_difference_in_changes_between_members_as_percent_of_their_mean_size": null}}}]}